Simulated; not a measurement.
{"formula": "Fr2Pt3S4", "space_group": "Fmmm", "property": "relaxed structure and formation energy", "method": {"name": "r²SCAN+rVV10", "program": "our DFT code", "known_error": "On compounds with a large volume per atom in our tests, it missed measured formation enthalpies by 0.06 eV per atom and volumes by 1.7% on average."}, "notes": ["A learned potential took the relaxation's first steps, and DFT finished it. No distortion of lower symmetry was looked for, except any that an order of spins or orbitals brings, so the crystal may be unstable against one.", "The values with spin–orbit coupling rest on a further run, with no atom moved. All the others leave it out. In our tests on six compounds, our DFT code and VASP differed by 0.01 eV per atom on average in the coupling's effect on the formation energy.", "The hull is built from a list of measured and predicted phases of these elements, in the same method. Most of those were relaxed by a learned potential and then loosely by DFT, which in a few left the potential's cell as it was.", "A label such as Pt1 counts that element's sites, in the structure's order.", "The formation energy is relative to bcc Fr (a calculated form, as the solid has never been made), fcc Pt and orthorhombic S₈.", "Nearly all the compounds of Fr from which the hull is built are copies of like elements' compounds, so a missing competing phase is likelier than usual.", "Francium has no stable isotope, so this crystal is radioactive.", "The gap in r²SCAN+rVV10 is typically 20 to 30% too narrow, by our tests."], "values": {"formation_energy_eV_per_atom": -0.851, "energy_above_hull_meV_per_atom": 0, "band_gap_eV": 1.81, "gap_is_direct": false, "least_direct_gap_eV": 1.9, "density_g_per_cm3": 7.9, "volume_Å3_per_atom": 27.08, "magnetic_order": "none", "formation_energy_with_spin_orbit_eV_per_atom": -0.834, "band_gap_with_spin_orbit_eV": 1.78, "least_direct_gap_with_spin_orbit_eV": 1.87, "dimensions_of_bonding": 3, "is_polar": false, "nearest_neighbours_Å": {"Pt–S": 2.36, "Fr–S": 3.71}, "neighbours": {"Fr": "8 S (2 at 3.71, 2 at 3.75 and 4 at 3.78 Å)", "Pt1": "4 S at 2.36 Å [PtS₄ square, angles 77 to 103°]", "Pt2": "4 S at 2.36 Å [PtS₄ square, angles 77 to 103°]", "S": "3 Pt at 2.36 Å and 4 Fr (1 at 3.71, 1 at 3.75 and 2 at 3.78 Å)"}, "shortest_distances_of_other_pairs_Å": {"Pt–Pt": 3.18, "Fr–Pt": 3.84}, "lowest_mixture_of_other_formulas": [{"formula": "FrPt2S3", "space_group": "R-3m", "share_of_atoms": 0.667, "formation_energy_eV_per_atom": -0.8, "structure_is_by_analogy": true}, {"formula": "Fr2PtS2", "space_group": "Immm", "share_of_atoms": 0.278, "formation_energy_eV_per_atom": -1.051, "structure_is_by_analogy": true}, {"formula": "Pt", "share_of_atoms": 0.056}], "energy_above_that_mixture_meV_per_atom": -26}, "structure": {"cell": {"a": 6.443, "b": 10.972, "c": 13.789}, "sites": [["Fr", "8i", 0, 0, 0.3436], ["Pt", "4a", 0, 0, 0], ["Pt", "8e", 0.25, 0.25, 0], ["S", "16m", 0, 0.1681, 0.1067]], "relaxed_in": "r²SCAN+rVV10", "before_relaxation": {"source": "a guess, made by putting other elements into another crystal's structure, with its cell estimated from like compounds, by learned potentials and a fit to DFT's volumes", "space_group": "Fmmm", "cell": {"a": 6.523, "b": 11.064, "c": 14.076}, "sites": [["Fr", "8i", 0, 0, 0.3435], ["Pt", "4a", 0, 0, 0], ["Pt", "8e", 0.25, 0.25, 0], ["S", "16m", 0, 0.1682, 0.1056]]}}, "notes_on_the_results": {"notes": ["Through its 4 S, each Pt shares edges with 4 Pt. That count leaves out Fr.", "Another structure of this formula, one built by analogy with a form of Cs₂Ni₃S₄, in space group P6_3/mmc, lies 11 meV per atom above the crystal.", "The relaxed crystal is itself among the listed phases, one built by analogy with a form of Cs₂Pt₃S₄.", "No moments survive from a start with parallel spins.", "The band gap is indirect, from the zone-boundary point k = (0, 1, 1) to a point near k = (0.37, 0.06, 1). The least direct gap lies at a point near k = (0, 0.76, 1). Here k is in the reciprocal axes of the conventional cell."]}, "run_times": {"relaxation_and_ground_state": ["The learned potential PET-MAD, first guess at the structure, which DFT may not use (9 atoms): 10 s on 4 vCPUs (AMD EPYC).", "Our DFT code, r²SCAN+rVV10 single point, 3 runs (9 atoms): from 30 s (3×3×3 k-mesh) to 75 s (32 k-points, spin-polarised) on 4 vCPUs (Intel Xeon), summing to 2.5 min.", "Our DFT code, r²SCAN+rVV10 relaxation (9 atoms, 32 k-points, 7 steps): 3.3 min on 4 vCPUs (Intel Xeon).", "Our DFT code, r²SCAN+rVV10 single point with band energies (9 atoms, 45 k-points, bands at 73 k-points): 16 s on 16 vCPUs (Intel Xeon).", "Our DFT code, r²SCAN+rVV10 single point with band energies, 2 runs (9 atoms, 45 k-points): 32 s (bands at 17 k-points) and 33 s (bands at 54 k-points) on 4 vCPUs (Intel Xeon).", "Our DFT code, r²SCAN+rVV10+SOC single point with band energies (9 atoms, 3×3×3 k-mesh, bands at 12 k-points): 22 s on 16 vCPUs (AMD EPYC).", "Together these used 39 vCPU-minutes."]}}